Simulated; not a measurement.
{"property": "nucleation of a metal on a surface: a small cluster, flat against heaped", "metal": "Au", "atoms": 2, "substrate": "hydroxylated α-Al₂O₃(0001), with 15.3 bridging OH per nm²", "series": ["Au clusters on hydroxylated α-Al₂O₃(0001), with 15.3 bridging OH per nm², by the number of atoms", "Clusters of 2 atoms on hydroxylated α-Al₂O₃(0001), with 15.3 bridging OH per nm², by the metal", "Clusters of 2 Au atoms, by the substrate"], "slab": "The slab was cut from the bulk crystal, with 4 Al–O₃–Al layers, of which the lowest is held. Each outer Al was replaced by three H. Its back is bare and relaxed. Its cell has 154 atoms.", "method": "Plane-wave PAW DFT, with a dipole correction, a 2×2 k-mesh and 0.03 eV of Gaussian smearing, from which the energies are extrapolated to none. r²SCAN+rVV10 (cutoff 570 eV) chose the structures. PBEsol (510 eV) and rev-vdW-DF2 (510 eV) relaxed those again wherever they give a value, with no wider search. All are on r²SCAN+rVV10's lattice. HSE06+D3(BJ) (510 eV) gives single points on r²SCAN+rVV10's structures. In the DFT code each final energy had a search for lower electronic states with collinear spins, which doesn't try every magnetic order. There is no spin–orbit, zero-point or thermal term, and no vibrations were calculated. The free atom is in each method's lowest state, which needn't be the real atom's.", "search": "The learned potentials PET-MAD-S v1.6.0 and PET-OMat-S v1.0.0 (with D3) and a third one relaxed 350 random, grown and altered starts, and any that split or came within 4.3 Å of its periodic image was dropped. r²SCAN+rVV10 at 450 eV on a 1×1 k-mesh shifted off Γ began to relax 15 of their low structures, and went on with 11, of which 2 had the full settings. A potential also chose some of the relaxations' steps, but every structure here ends on DFT's own forces (at most 0.06 eV/Å, or 0.08 in the other relaxed methods).", "definitions": "A cluster is heaped if an atom sits on top of others, or stands over 1.2 Å above one and clearly further from the slab, so an upright one counts. Any other is called flat, and can be tilted, puckered or even three-dimensional. Either may be a saddle. One under which a bond of the slab has parted counts apart, as reacted. Reactions, alloying and defects weren't searched for. But for their difference, the energies are of the lower of flat and heaped, and a positive binding is a gain.", "known_errors": "This method missed our own marks against measurements. In r²SCAN+rVV10, dimers' binding on metals had a median error of 47% (0.09 eV; always guessing the measured median gives 34%), too strong in 6 of 14, with the right sign in 10 of 11 changes over 0.1 eV. Lone atoms' binding, nearly all on metals, had a median error of 26% (0.53 eV; always guessing the measured median gives 15%), too strong in 21 of 26, with the right sign in 48 of 62 changes over 0.1 eV. Whether the flat cluster of six is the lower gave the observed wetting in 50 of 59 pairs, and wrongly said 'wets' in 9 and 'does not wet' in 0, while guessing that metals alone are wetted gets 50. No nitride, silica or passivated face was among these. A search of twice the effort from another seed, on 25 random pairs of this sort, ended over 0.1 eV lower for 8 of 129 structures and as much higher for 1 (by at most 1.2 eV, or 11% of that one's binding against free atoms). It found 6 forms that the first hadn't, and missed 3. With a denser mesh (and a metal one layer thicker) or a wider sheet, the binding per atom of 12 clusters of four against free atoms moved by at most 0.09 eV (2%). Heaped less flat moved by at most 0.11 eV (10% of its mean size), but for one case whose new search missed the lowest heap, by 2.0 eV.", "energies_eV": {"binding per atom, against lone adatoms": {"r²SCAN+rVV10": 1.07, "PBEsol": 1.22, "rev-vdW-DF2": 1.11, "HSE06+D3(BJ)": 1.08}, "binding of the last atom, against a lone adatom": {"r²SCAN+rVV10": 2.14, "PBEsol": 2.43, "rev-vdW-DF2": 2.21, "HSE06+D3(BJ)": 2.16}, "energy per atom over the bulk metal": {"r²SCAN+rVV10": 1.73, "PBEsol": 1.67, "rev-vdW-DF2": 1.45}, "binding per atom, against free atoms": {"r²SCAN+rVV10": 2.09, "PBEsol": 2.07, "rev-vdW-DF2": 1.92, "HSE06+D3(BJ)": 1.86}}, "agreement_on_the_sign": {"binding per atom, against lone adatoms": "all 4 methods agree"}, "forms_not_found": {"flat": "Of the flat structures that r²SCAN+rVV10 followed, 7 became heaped."}, "structures_in_r²SCAN+rVV10": {"surface_cell_ang": [[12.58, 0.0], [-6.29, 10.89]], "heaped": {"shape": "a line", "raised_atoms": 1, "distances_between_neighbours_ang": [2.47], "each_atom's_nearest_in_the_slab_ang": ["O 2.13", "H 4.05"], "heights_over_the_clean_slab's_highest_atom_but_H_ang": [2.1, 4.53], "largest_move_of_a_slab_atom_but_H_ang": 0.09, "bader_charge_e": -0.15, "atoms'_Hirshfeld_moments_muB": [0.0, 0.0], "moment_of_the_cell_muB": 0.0, "highest_filled_and_lowest_empty_level_on_the_mesh_from_the_vacuum_eV": [-5.76, -2.52], "binding_within_the_cluster_lifted_off_and_frozen_eV": 2.47, "binding_of_that_frozen_cluster_to_the_slab_eV": 1.71, "distance_to_its_periodic_image_ang": 12.4, "atoms_from_its_middle_ang": ["Au 0.21 0.05 -1.21", "Au -0.21 -0.05 1.21"], "nearest_slab_atoms_ang": ["O 0.53 0.15 -3.32", "H -1.93 -0.09 -2.46", "H -0.92 1.91 -2.46", "H 1.29 0.77 -3.39", "H 0.08 -2.77 -2.48", "H 2.56 -1.67 -2.45", "O -2.08 -0.31 -3.38", "O -1.18 2.13 -3.36", "O -0.27 -2.51 -3.33"]}}, "states_in_HSE06+D3(BJ)": {"heaped": {"moment_of_the_cell_muB": 0.0, "highest_filled_and_lowest_empty_level_on_the_mesh_from_the_vacuum_eV": [-6.12, -2.15]}, "clean slab": {"band_edges_from_the_vacuum_on_a_3x3_mesh_through_Gamma_eV": [-6.32, -0.63]}}, "lone_adatom": {"binding_against_the_free_atom_eV": {"r²SCAN+rVV10": 1.02, "PBEsol": 0.85, "rev-vdW-DF2": 0.82, "HSE06+D3(BJ)": 0.78}, "in_r²SCAN+rVV10": {"each_atom's_nearest_in_the_slab_ang": ["O 2.23, H 2.52, H 2.55"], "heights_over_the_clean_slab's_highest_atom_but_H_ang": [2.18], "largest_move_of_a_slab_atom_but_H_ang": 0.08, "bader_charge_e": -0.14, "atoms'_Hirshfeld_moments_muB": [0.8], "moment_of_the_cell_muB": 1.0, "highest_filled_and_lowest_empty_level_on_the_mesh_from_the_vacuum_eV": [-5.05, -3.47]}}, "free_atom's_unpaired_electrons": {"r²SCAN+rVV10": 1.0, "PBEsol": 1.0, "rev-vdW-DF2": 1.0, "HSE06+D3(BJ)": 1.0}, "bulk_metal_cohesive_energy_eV": {"r²SCAN+rVV10": 3.82, "PBEsol": 3.73, "rev-vdW-DF2": 3.37}, "clean_slab_in_r²SCAN+rVV10": {"band_edges_from_the_vacuum_on_a_3x3_mesh_through_Gamma_eV": [-5.57, -0.57]}, "run_times": ["relaxations with a learned potential, and not DFT, 5 runs (155 to 156 atoms): 1 to 8 s each on one shared H100.", "search for a cluster's structures on the learned potential PET-MAD-S v1.6.0, 2 runs (155 to 156 atoms): 324 to 843 s each on 8 vCPUs (AMD EPYC, Intel Xeon).", "search for a cluster's structures on the learned potential PET-OMat-S v1.0.0, 2 runs (155 to 156 atoms): 1,053 to 1,385 s each on 8 vCPUs (AMD EPYC, Intel Xeon).", "r²SCAN+rVV10 points of a first look at a cluster (first steps chosen on PET-MAD-S v1.6.0, corrected to them), in the DFT code, 7 runs (155 to 156 atoms): 157 to 256 s each on 8 vCPUs (AMD EPYC 9755, Intel Xeon).", "r²SCAN+rVV10 points of a first look at a cluster (first steps chosen on PET-OMat-S v1.0.0, corrected to them), in the DFT code, 10 runs (155 to 156 atoms): 180 to 359 s each on 8 vCPUs (AMD EPYC 9755, Intel Xeon).", "r²SCAN+rVV10 points of a first look at a cluster, in the DFT code, 6 runs (155 to 156 atoms): 146 to 233 s each on 8 vCPUs (AMD EPYC 9755, Intel Xeon).", "r²SCAN+rVV10 points that relax a cluster (first steps chosen on PET-MAD-S v1.6.0, corrected to them), in the DFT code, 4 runs (155 to 156 atoms): 224 to 639 s each on 8 vCPUs (AMD EPYC, Intel Xeon).", "r²SCAN+rVV10 points that relax a cluster (first steps chosen on PET-OMat-S v1.0.0, corrected to them), in the DFT code, 6 runs (156 atoms): 151 to 590 s each on 8 vCPUs (AMD EPYC 9755, Intel Xeon).", "r²SCAN+rVV10 points that relax a cluster, in the DFT code, 2 runs (155 to 156 atoms): 64 to 192 s each on 8 vCPUs (Intel Xeon).", "r²SCAN+rVV10 points that relax a cluster, with the search for lower states (first steps chosen on PET-MAD-S v1.6.0, corrected to them), in the DFT code, 3 runs (155 to 156 atoms): 233 to 542 s each on 16 vCPUs (AMD EPYC, AMD EPYC 9755).", "PBEsol points that relax a cluster, with the search for lower states (first steps chosen on PET-MAD-S v1.6.0, corrected to them), in the DFT code, 2 runs (155 to 156 atoms): 161 to 386 s each on 16 vCPUs (Intel Xeon).", "rev-vdW-DF2 points that relax a cluster, with the search for lower states (first steps chosen on PET-MAD-S v1.6.0, corrected to them), in the DFT code, 2 runs (155 to 156 atoms): 210 to 334 s each on 16 vCPUs (Intel Xeon, Intel Xeon 6975P-C).", "HSE06+D3(BJ) single point of a cluster on its slab, with the search for lower states, in the DFT code, 2 runs (155 to 156 atoms): 916 to 1,707 s each on 32 vCPUs (AMD EPYC, AMD EPYC 9755).", "r²SCAN+rVV10 single points of a cluster lifted off its slab, with the search for lower states, in the DFT code (2 atoms): 93 s on 8 vCPUs (AMD EPYC 9755).", "r²SCAN+rVV10 relaxation of a clean slab (154 atoms): 156 s on 16 vCPUs (AMD EPYC).", "test of whether clusters break a slab's bonds, on the learned potential PET-MAD-S v1.6.0 (158 atoms): 470 s on 4 vCPUs (AMD EPYC).", "test of whether clusters break a slab's bonds, on the learned potential PET-OMat-S v1.0.0 (158 atoms): 705 s on 4 vCPUs (AMD EPYC).", "drawing of a cluster's random starts, 14 runs (155 to 160 atoms): 2 to 5 s each on 4 vCPUs (Intel Xeon).", "r²SCAN+rVV10 points that relax a cluster, with the search for lower states, in the DFT code (155 atoms): 746 s on 16 vCPUs (Intel Xeon).", "PBEsol relaxation of a clean slab, 2 runs (154 atoms): 37 to 89 s each on 16 vCPUs (AMD EPYC).", "rev-vdW-DF2 relaxation of a clean slab, 2 runs (154 atoms): 47 to 117 s each on 16 vCPUs (AMD EPYC).", "r²SCAN+rVV10 single point of a clean slab, with the search for lower states, in the DFT code (154 atoms): 119 s on 16 vCPUs (AMD EPYC).", "r²SCAN+rVV10 states of a free atom in the DFT code (1 atoms): 41 s on 8 vCPUs (AMD EPYC).", "r²SCAN+rVV10 relaxation of a bulk metal in the DFT code (1 atoms): 11 s on 8 vCPUs (AMD EPYC).", "r²SCAN+rVV10 single point of a clean slab, for its band edges, in the DFT code (154 atoms): 10 s on one H200.", "PBEsol single point of a clean slab, with the search for lower states, in the DFT code (154 atoms): 77 s on 16 vCPUs (AMD EPYC).", "PBEsol states of a free atom in the DFT code (1 atoms): 11 s on 8 vCPUs (AMD EPYC).", "PBEsol relaxation of a bulk metal in the DFT code (1 atoms): 8 s on 8 vCPUs (AMD EPYC).", "rev-vdW-DF2 single point of a clean slab, with the search for lower states, in the DFT code (154 atoms): 87 s on 16 vCPUs (AMD EPYC).", "rev-vdW-DF2 states of a free atom in the DFT code (1 atoms): 26 s on 8 vCPUs (AMD EPYC).", "rev-vdW-DF2 relaxation of a bulk metal in the DFT code (1 atoms): 9 s on 8 vCPUs (AMD EPYC).", "HSE06+D3(BJ) single point of a clean slab, with the search for lower states, in the DFT code (154 atoms): 43 s on one H200.", "HSE06+D3(BJ) states of a free atom in the DFT code (1 atoms): 36 s on 8 vCPUs (AMD EPYC).", "HSE06+D3(BJ) single point of a clean slab, for its band edges, in the DFT code (154 atoms): 13 s on one H100."]}